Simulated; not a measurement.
{"formula": "RbLi2(OH)3", "space_group": "P2_1/m", "property": "effective masses", "method": {"name": "r²SCAN without spin–orbit coupling or phonons, as the bare bands' conductivity masses, averaged over each edge's carriers at 300 K", "program": "The DFT code and BoltzTraP2 26.3.1", "known_error": "We have no test on bands as narrow as its holes', whose masses depend strongly on the functional, and whose real carriers often hop as small polarons, while in our tests the electrons' masses of 12 semiconductors were 8% off HSE06's."}, "notes": ["A carrier's mass is the harmonic mean over directions.", "The distance to the next band is the least at one k-point, among the states within 0.1 eV of the edge.", "The remaining notes are on the crystal's structure and ground state.", "The gap in r²SCAN is typically 20 to 30% too narrow, by our tests."], "values": {"electron_mass_mₑ": 0.53, "electron_masses_by_direction_mₑ": {"at 5° from [101]": 0.5, "at 2° from [10−1]": 0.53, "along b": 0.55}, "electron_density_of_states_mass_mₑ": 0.52, "effective_density_of_conduction_states_at_300_K_per_cm3": 9.4e+18, "conduction_bottom_at": "Γ", "distance_to_the_next_conduction_band_eV": 1.6, "hole_mass_mₑ": 6.1, "hole_masses_by_direction_mₑ": {"at 12° from the normal to the bc plane": 3.8, "at 12° from c": 8.1, "along b": 9.4}, "hole_density_of_states_mass_mₑ": 6.1, "effective_density_of_valence_states_at_300_K_per_cm3": 3.8e+20, "valence_top_at": "Γ", "distance_to_the_next_valence_band_eV": 0.0}, "structure": {"cell": {"a": 5.885, "b": 5.179, "c": 6.115, "beta": 103.21}, "sites": [["Rb", "2e", 0.1582, 0.25, 0.2776], ["Li", "4f", 0.3486, 0.0042, 0.8163], ["O", "2e", 0.099, 0.25, 0.7961], ["O", "2e", 0.6106, 0.25, 0.923], ["O", "2e", 0.6824, 0.25, 0.4149], ["H", "2e", 0.6198, 0.25, 0.547], ["H", "2e", 0.7636, 0.25, 0.8896], ["H", "2e", 0.9788, 0.25, 0.6581]], "relaxed_in": "r²SCAN", "starting_structure": "a guess, made by putting other elements into another crystal's structure, and relaxing or resizing it with learned potentials"}, "ground_state": {"method": "r²SCAN", "program": "dft", "energy_above_hull_meV_per_atom": 0, "magnetic_order": "none"}, "run_times": {"this_property": ["r²SCAN single point with band energies, 5 runs (18 atoms, 54 k-points): from 7 s (bands at 90 k-points) to 18 s (bands at 320 k-points) on 16 vCPUs (Intel Xeon), summing to 58 s.", "BoltzTraP2, band interpolation and Boltzmann transport (18 atoms, 7 bands, 605 irreducible k-points): 7 s on 4 vCPUs (Intel Xeon).", "Together these used 16 vCPU-minutes."]}}